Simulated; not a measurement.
{"material": "P4/nmm BaHCl(001) on F-43m AlSb(100)", "family": "junctions of semiconductors and insulators", "design": {"substrate": "AlSb", "film": "BaHCl", "fit": 1}, "method": "One abrupt interface between two stoichiometric slabs in vacuum, at 0 K, with the film strained to the substrate. Each crystal was relaxed beforehand in r²SCAN+rVV10 in VASP. The learned potential PET-MAD ranked its faces and endings, and with D3 chose the arrangement, and but for a ferromagnet set the film's thinning and inner displacements and each slab's far face, which DFT holds as they are. r²SCAN+rVV10 in our DFT code (PAW, 480 eV, dipole correction) relaxed up to 6 Å on each side of the interface, and the same atoms of each slab alone, for up to three pairs of endings. The values are those of the pair with the highest work of separation less what its two cuts cost in the potential. Band edges are those of the unstrained bulk crystals in HSE06, plus any spin–orbit shift from r²SCAN in VASP, lined up by the atoms' potentials in each slab's middle, and followed to the interface along any field there.", "check_against_measurements": {"summary": "The valence offsets were compared with published measurements on 103 pairs, whatever face was measured, and the conduction offsets on 40, many of them derived from measured gaps. They were 0.91 and 0.93 eV off (root mean square). Half of the valence offsets were within 0.38 eV, but 19 missed by over 1 eV, and the worst by 3.9 eV. Sorted afterwards, those with a face that is said to be made neutral by a partly filled plane, or with a warning of a field, did no better than predicting no change, and those with a gap of over 6 eV were about 1.2 eV off. The work and the dipole are unchecked. About a fifth of the library was added after this comparison: most of its magnets, ordered alloys and semimetals, every crystal of over 24 atoms, and those with Pr, Nd or a noble gas.", "properties": {"valence offset": {"bar": "missed, with a mean error in a change of 0.92 eV, against a bar of 0.35 and 1.76 for predicting no change", "least_change_taken_as_resolved": "0.95 eV"}, "conduction offset": {"bar": "missed, with a mean error in a change of 0.70 eV, against a bar of 0.35 and 1.42 for predicting no change", "least_change_taken_as_resolved": "0.95 eV"}}}, "known_limit": "Where a line on other endings gives only their values, their warnings weren't printed. Such an ending may have a field, charge in its bands, next to no gap or rearranged atoms, as about half of those in a test of junctions did. Our DFT code often warns that a k-mesh, which is shifted off Γ, lacks the crystal's symmetry. For 107 bulk crystals with that warning, the HSE06 gaps were within 0.1 eV of VASP's. Its effect on the slabs is untested.", "warnings": ["Nothing tests whether the two crystals would react, or whether this interface could be grown. Other faces, endings or oxygen contents can give very different values."], "caution": "Some of these results are doubtful; see the notes after them.", "substrate": {"formula": "AlSb", "space_group": "F-43m", "lattice_lengths_A": [6.165, 6.165, 6.165], "face": "(100)", "cells_in_the_ending": 2, "outer_planes_before_relaxing": "Al, Sb₂ at 1.5 Å", "hse06_gap_eV": 1.55, "spin_orbit_coupling_included": true, "bare_ionisation_energy_eV": 5.2, "bare_electron_affinity_eV": 3.64}, "film": {"formula": "BaHCl", "space_group": "P4/nmm", "lattice_lengths_A": [4.369, 4.369, 7.188], "face": "(001)", "cells_in_the_ending": 1, "outer_planes_before_relaxing": "Cl, Ba at 1.0 Å, H₂ at 2.5 Å", "hse06_gap_eV": 4.43, "spin_orbit_coupling_included": true, "bare_ionisation_energy_eV": 6.46, "bare_electron_affinity_eV": 2.03}, "fit": "2 cells of BaHCl(001) on 2 of AlSb(100), with [1-10] along [001], in 38.0 Å² and 68 atoms; the film is strained by −0.2% and −0.2% in the plane and +0.3% along its normal", "values": {"valence_offset_eV": -2.46, "conduction_offset_eV": 0.41, "work_of_separation_J_per_m2": 0.51, "shortest_distance_across_A": 2.41, "interface_dipole_eV": -1.2, "alignment": "straddling (type I), with the lower conduction edge in AlSb and the higher valence edge in AlSb"}, "standard_errors": {}, "definitions": {"valence_offset_eV": "The film's valence edge less the substrate's.", "conduction_offset_eV": "The film's conduction edge less the substrate's.", "work_of_separation_J_per_m2": "The energy to part the interface into two relaxed slabs, with the film still strained.", "shortest_distance_across_A": "The shortest distance between an atom of the substrate and one of the film.", "interface_dipole_eV": "How far joining raises the film's levels against the substrate's, from where a common vacuum level puts them."}, "search": ["the learned potential PET-MAD, with D3's dispersion, relaxed 32 placings of 2 pairs of endings, and has a work of separation of 0.51 J/m² for this one", "AlSb(100) is made neutral by a partly filled outer plane, and ends, before relaxing and in 2 cells of its face, in Al, Sb₂ at 1.5 Å", "BaHCl ends, before relaxing and in one cell of its face, in Cl, Ba at 1.0 Å, H₂ at 2.5 Å"], "other_endings": ["in the same DFT with AlSb ending in Sb, Al₂ at 1.5 Å, which ranks 0.63 J/m² behind: valence offset −0.45 eV, conduction offset +2.43 eV, dipole +0.36 eV and work of separation 0.18 J/m²"], "bonding": "shortest distance across 2.41 Å (Cl–Al, the film's atom first); contacts within 1.17 times their covalent radii and 0.7 Å of both atoms' shortest: Cl–Al 2.6 per nm² at 2.41 Å, Ba–Sb 5.3 per nm² at 3.65 Å", "structure": {"cell_A": [[4.359, 4.359, 0.0], [-4.359, 4.359, 0.0], [0.0, 0.0, 57.6]], "symbols": "Al Sb Sb Al Al Sb Sb Al Al Sb Sb Al Al Sb Sb Al Al Sb Sb Al Al Sb Sb Al Al Sb Sb Al Al Sb Sb Al Cl Ba H H Ba Cl Cl Ba H H Ba Cl Cl Ba H H Ba Cl Cl Ba H H Ba Cl Cl Ba H H Ba Cl Cl Ba H H Ba Cl", "substrate_atoms": 32, "positions_from_the_learned_potential_A": [[0.01, 0.04, 7.67], [1.92, 4.37, 6.93], [-1.9, 4.37, 6.93], [-2.16, 6.55, 8.52], [-2.18, 2.19, 8.52], [0.01, 2.14, 10.11], [0.01, 6.58, 10.11], [-0.0, 0.0, 11.65], [-0.0, 4.36, 11.65], [2.18, 4.36, 13.19], [-2.18, 4.36, 13.19], [-2.18, 6.54, 14.73], [-2.18, 2.18, 14.73], [0.0, 2.18, 16.27], [0.0, 6.54, 16.27], [0.0, 0.0, 17.81], [-0.0, 4.36, 17.81], [2.18, 4.36, 19.35], [-2.18, 4.36, 19.35], [-2.18, 6.54, 20.89], [-2.18, 2.18, 20.89], [0.0, 2.18, 22.43], [0.0, 6.54, 22.43], [0.0, 0.0, 23.98], [-0.0, 4.36, 23.98], [2.16, 4.35, 25.52], [-2.17, 4.35, 25.49], [-2.16, 6.51, 27.06], [-2.16, 2.2, 27.06], [0.0, 1.85, 28.62], [0.0, 6.83, 28.62], [0.45, 4.34, 28.98], [-0.26, 2.16, 50.67], [1.92, 4.34, 49.63], [-0.26, 4.34, 48.13], [1.92, 2.15, 48.13], [-0.26, 2.16, 46.64], [1.92, 4.34, 45.64], [-0.26, 2.16, 43.43], [1.92, 4.34, 42.43], [-0.26, 4.34, 40.93], [1.92, 2.16, 40.93], [-0.26, 2.16, 39.43], [1.92, 4.34, 38.43], [-0.26, 2.16, 36.22], [1.92, 4.34, 35.26], [-0.2, 4.34, 33.73], [1.92, 2.21, 33.73], [-0.26, 2.13, 32.23], [1.78, 4.34, 31.04], [-0.26, 6.52, 50.67], [-2.44, 4.34, 49.63], [4.1, 4.34, 48.13], [1.92, 6.51, 48.13], [-0.26, 6.52, 46.64], [-2.44, 4.34, 45.64], [-0.26, 6.52, 43.43], [-2.44, 4.34, 42.43], [4.1, 4.34, 40.93], [1.92, 6.52, 40.93], [-0.26, 6.52, 39.43], [-2.44, 4.34, 38.43], [-0.26, 6.52, 36.22], [-2.42, 4.34, 35.15], [4.05, 4.34, 33.73], [1.92, 6.46, 33.73], [-0.26, 6.55, 32.23], [-2.36, 4.34, 31.5]], "relaxed_positions_A": [[0.01, 0.04, 7.67], [1.92, 4.37, 6.93], [-1.9, 4.37, 6.93], [-2.16, 6.55, 8.52], [-2.18, 2.19, 8.52], [0.01, 2.14, 10.11], [0.01, 6.58, 10.11], [0.0, 0.0, 11.65], [0.0, 4.36, 11.65], [2.18, 4.36, 13.19], [-2.18, 4.36, 13.19], [-2.18, 6.54, 14.73], [-2.18, 2.18, 14.73], [0.0, 2.18, 16.27], [0.0, 6.54, 16.27], [0.0, 0.0, 17.81], [0.0, 4.36, 17.81], [2.18, 4.36, 19.35], [-2.18, 4.36, 19.35], [-2.18, 6.54, 20.89], [-2.18, 2.18, 20.89], [0.0, 2.18, 22.43], [0.0, 6.54, 22.43], [0.0, 0.0, 23.98], [0.0, 4.36, 23.98], [2.17, 4.36, 25.52], [-2.17, 4.36, 25.5], [-2.17, 6.51, 27.06], [-2.17, 2.2, 27.06], [-0.0, 1.87, 28.64], [-0.0, 6.83, 28.64], [0.4, 4.35, 29.06], [-0.25, 2.17, 50.7], [1.93, 4.35, 49.65], [-0.25, 4.34, 48.15], [1.93, 2.16, 48.15], [-0.25, 2.17, 46.66], [1.94, 4.34, 45.67], [-0.24, 2.16, 43.46], [1.94, 4.34, 42.46], [-0.24, 4.34, 40.96], [1.94, 2.16, 40.96], [-0.24, 2.16, 39.46], [1.94, 4.34, 38.46], [-0.24, 2.16, 36.25], [1.93, 4.34, 35.31], [-0.17, 4.34, 33.76], [1.93, 2.24, 33.76], [-0.24, 2.13, 32.27], [1.78, 4.35, 31.04], [-0.25, 6.53, 50.7], [-2.43, 4.35, 49.65], [4.11, 4.34, 48.15], [1.93, 6.52, 48.15], [-0.25, 6.52, 46.66], [-2.42, 4.34, 45.67], [-0.24, 6.52, 43.46], [-2.42, 4.34, 42.46], [4.12, 4.34, 40.96], [1.94, 6.52, 40.96], [-0.24, 6.52, 39.46], [-2.42, 4.34, 38.46], [-0.24, 6.52, 36.25], [-2.41, 4.34, 35.17], [4.05, 4.34, 33.75], [1.93, 6.45, 33.76], [-0.24, 6.56, 32.27], [-2.33, 4.35, 31.5]], "largest_force_eV_per_A": 0.059}, "notes_on_the_results": {"warnings": ["Alone, the slab of AlSb has states deep in its gap, as a face that isn't fully reconstructed does. Its bare levels, the dipole and the work may therefore be far from a real surface's."]}, "run_times": ["structure search with the learned potential PET-MAD and D3 (68 atoms): 118 s on 16 vCPUs (AMD EPYC).", "r²SCAN+rVV10 potentials and edges of a bulk crystal in our DFT code, 2 runs (2 to 6 atoms): 5 to 8 s each on 16 vCPUs (AMD EPYC).", "HSE06 band edges of a bulk crystal in our DFT code, 2 runs (2 to 6 atoms): 6 to 15 s each on 16 vCPUs (AMD EPYC).", "r²SCAN+rVV10 relaxation of a slab in our DFT code, 5 runs (32 to 68 atoms): 32 to 286 s each on 16 vCPUs (AMD EPYC, Intel Xeon).", "r²SCAN+rVV10 single point of a slab in our DFT code, 5 runs (32 to 68 atoms): 14 to 118 s each on 16 vCPUs (AMD EPYC)."]}